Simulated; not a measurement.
{"formula": "Fr3GaO3", "space_group": "C2/m", "property": "band gap", "method": {"name": "HSE06, without phonons or spin–orbit coupling, but for the values that name the coupling", "program": "dft", "known_error": "In our tests on 31 oxides and halides of Zn, Cd, Ga, In, Ge, Sn or Sb, HSE06's gap was nearly always narrower than the measured one, by 0.55 eV on average."}, "notes": ["The change that spin–orbit coupling makes to the gap is from HSE06 made self-consistent with it.", "The remaining notes are on the crystal's structure and ground state.", "Nearly all the compounds of Fr from which the hull is built are copies of like elements' compounds, so a missing competing phase is likelier than usual."], "values": {"band_gap_eV": 3.54, "gap_type": "direct", "valence_top_at": "Γ", "conduction_bottom_at": "Γ", "least_direct_gap_eV": 3.54, "band_gap_with_spin_orbit_eV": 3.5, "gap_type_with_spin_orbit": "indirect, but nearly direct", "least_direct_gap_with_spin_orbit_eV": 3.53}, "structure": {"cell": {"a": 7.779, "b": 12.374, "c": 7.446, "beta": 106.86}, "sites": [["Fr", "4g", 0, 0.2063, 0], ["Fr", "4h", 0, 0.2565, 0.5], ["Fr", "4i", 0.3744, 0, 0.1681], ["Ga", "4i", 0.152, 0, 0.6542], ["O", "4i", 0.1038, 0, 0.3844], ["O", "8j", 0.2341, 0.3771, 0.2287]], "relaxed_in": "r²SCAN+rVV10", "starting_structure": "a guess, made by putting other elements into another crystal's structure, with its cell estimated from like compounds, by learned potentials and a fit to DFT's volumes"}, "ground_state": {"method": "r²SCAN+rVV10", "program": "dft", "energy_above_hull_meV_per_atom": 0, "band_gap_eV": 2.72, "band_gap_with_spin_orbit_eV": 2.72, "magnetic_order": "none"}, "run_times": {"this_property": ["HSE06 single point with band energies, 2 runs (14 atoms): 12 s (18 k-points, bands at 1 k-point) and 28 s (30 k-points, bands at 6 k-points) on 32 vCPUs (Intel Xeon).", "HSE06+SOC single point with band energies (14 atoms, 18 k-points, bands at 1 k-point): 15 min on 32 vCPUs (Intel Xeon).", "Together these used 8.4 vCPU-hours."]}}